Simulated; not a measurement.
{"reaction": "Mo(MeCp)(CO)2(NO) + Si(NH2)4 → Mo(NHSi(NH2)3)(CO)2(NO) + MeCpH", "site": "Si(NH2)4 stands for an amino group. The surface is silicon nitride.", "what": "Exchange. It breaks Mo–C and H–N, and makes Mo–N and H–C.", "abbreviations": {"MeCpH": "1-methylcyclopentadiene, C6H8", "MeCp": "methylcyclopentadienyl, C6H7"}, "about": "In area-selective deposition, unwanted growth often starts at a few sites or flaws of the surface that should stay bare. This is one first reaction at such a site, of a precursor, a fragment of one, an inhibitor, a co-reactant or a by-product. The second reactant is a small molecule that stands for one site of a surface, and its other groups only cap the bonds that would go on into the solid. It's free in the gas, so it lacks the solid's stiffness, crowding and neighbouring sites, and a cap that bends round and binds can set a value or a trend. Each molecule is taken as a monomer, though some dimerise, as many of Al's do. The entropies and rates are those of two free molecules, so they don't give a chance of sticking to a surface. The reaction was listed by rule, so the same pair may react faster in another way, and its molecules may never have been made. A complex may be held by a cap, and needn't be the lowest. Formulas show which atoms were joined at the start, and no multiple bonds.", "method": {"program": "PySCF 2.15.1, in Gaussian basis sets with density fitting. Elements beyond Kr have scalar-relativistic core potentials, and lighter ones no relativity.", "search": "The learned potential OrbMol-v2 searched each molecule's shapes, conformers and spins. It sought the path from random guesses with the bonds half made, and by drawing the free molecules together, and followed each saddle down on both sides. Isomers of one complex are taken to interconvert freely.", "structures": "The lowest few forms of each molecule and the lowest path's saddles were relaxed in ωB97X-D3(BJ), in def2-TZVP with def2-SVP on C and H. So were that path's intermediates, and the reactants' complex and the deepest one where the potential binds them by over 34 kJ/mol, in one whole spin. That functional also gave the harmonic vibrations (by finite differences), the dipoles, the Mayer bond orders and the Hirshfeld charges, whose free atoms are spherical, spin-restricted Hartree–Fock ones. A structure that is marked as repeated is ωB97X-V's instead, as are its vibrations.", "energies": "Single points on those structures in def2-TZVPD, with no counterpoise correction. ωB97M-V is the main method, and each molecule has the spin that is lowest in it. Open shells are unrestricted, and so is a singlet saddle, pair's complex or molecule with a partly filled d shell, where ωB97X-D3(BJ) finds that lower. Those states were tested for stability only in that functional, from which the others start. The d⁰ molecules of Cr, Ru and Os were tested too, unless a doubt says otherwise, but are taken as open shells only where all four functionals prefer that by 8 kJ/mol or more, since exact exchange favours it. Other singlet molecules are restricted and untested. r²SCAN has no exact exchange, and usually puts barriers too low. Spin–orbit coupling is left out, but for the levels of free O, OH and halogen atoms, which are from separate first-order PBE0 runs in our DFT code.", "thermal_terms": "Ideal gases at 1 bar, of rigid rotors with unscaled harmonic vibrations, each in one conformer. The entropy of modes under about 100 cm⁻¹ is damped by Grimme's formula. All the methods share these terms.", "rates": "Transition-state theory from the free reactants over each saddle, with Eckart's tunnelling. That is in series with their meeting, as hard spheres 5 Å across, and with the products' parting, by detailed balance with such a meeting (or for a single product, with its falling apart at kT/h). They're forward rates, in the limit of high pressure, with any complex in a steady state. An error of 10 kJ/mol changes one eightfold at 300 °C. The shared entropies' error can be tenfold too, and isn't in the spread."}, "known_errors": ["Against measurements on small molecules, ωB97M-V missed three of our five marks. Its reaction enthalpies are off by 7 kJ/mol on average (8%) in 27 cases with no transition metal, which passed, and by 20 (24%) in 14 with one, which missed. Its 16 rates of abstraction are off threefold on average, which passed. Its 12 other rates are off twentyfold, and their changes between like cases by 106%, which missed. The worst are its only two of transition metals: Ti(NMe2)4 with NH3 is ten million times too slow, for no known reason, and Fe(CO)4 with H2, which changes spin, 20,000 times too fast. Its 20 activation energies are off by 7 kJ/mol (42%), which missed. In that order CCSD(T), which lacks that Ti case, is off by 6%, 16%, elevenfold, eightfold and 21%. Four more cases have no calculated rate. Nearly all the rates are of silanes and germanes, and none is of Mo, W, Ru, Rh or Ir, nor of an exchange between centres, a silylation, an addition to an oxo or a transfer of O.", "In 47 random cases with a rate, most of them small, a separate search from other random starts gave one over ten times higher in 1 (2%), by 300,000 times, and over ten times lower in 2.", "DFT refines only the potential's lowest saddle for a stage, unless that fails. ", "No site's model was checked against a measurement on a surface. So a small difference between two sites may be chance."], "molecules": {"Mo(MeCp)(CO)2(NO)": {"spin": "singlet", "reacting_bonds": ["Mo–C 2.33 Å, order 0.40; summed over that group's 5 donor atoms, 1.75"], "charges_e": ["Mo +0.35"], "dipole_D": 3.97, "symmetry_number": 1}, "Si(NH2)4": {"spin": "singlet", "reacting_bonds": ["H–N 1.01 Å, order 0.95"], "dipole_D": 0.01, "symmetry_number": 4}, "Mo(NHSi(NH2)3)(CO)2(NO)": {"spin": "singlet", "reacting_bonds": ["Mo–N 2.05 Å, order 0.69"], "charges_e": ["Mo +0.44"], "dipole_D": 5.99, "symmetry_number": 1}, "MeCpH": {"spin": "singlet", "reacting_bonds": ["H–C 1.11 Å, order 0.92"], "dipole_D": 0.74, "symmetry_number": 1}}, "reaction_enthalpy_at_298_K_kJ_mol": {"ωB97M-V": 108.1, "PW6B95-D3(BJ)": 103.3, "PBE0-D3(BJ)": 97.7, "r²SCAN-D4": 93.9, "range": "14.2 kJ/mol, 14% of their mean size", "signs": "agree"}, "of_which_zero_point_kJ_mol": -1.5, "reaction_entropy_at_298_K_J_mol_K": 17.1, "ωB97M-V_reaction_free_energy_at_1_bar_kJ_mol": {"100 °C": 102.1, "200 °C": 101.2, "300 °C": 100.4, "400 °C": 99.8}, "paths": [{"whole_spin": "singlet", "tries": 300, "path": "The lowest found. A lower one may exist.", "stages": [{"repeated": "So it was repeated in ωB97X-V, which gave any structure and vibrations here. ", "imaginary_mode_cm-1": "1334i", "enthalpy_over_the_free_reactants_at_298_K_kJ_mol": {"ωB97M-V": 105.5, "PW6B95-D3(BJ)": 101.5, "PBE0-D3(BJ)": 83.0, "r²SCAN-D4": 72.8, "range": "32.7 kJ/mol, 36% of their mean size", "signs": "agree"}, "of_which_zero_point_kJ_mol": -10.3, "entropy_at_298_K_J_mol_K": -189.2, "parting": ["Mo–C 2.70 Å, order 0.29; summed over that group's 5 donor atoms, 0.64", "H–N 1.38 Å, order 0.30"], "forming": ["Mo–N 2.22 Å, order 0.46", "H–C 1.36 Å, order 0.55"], "other_bonds_between_the_two": ["Mo–N 2.33 Å, order 0.39"], "charge_on_the_first_reactants_atoms_e": -0.11, "structure_Å": "Mo 0.00 0.00 0.00; C 3.01 0.34 4.10; H 2.94 -0.03 5.13; H 3.54 1.30 4.11; H 3.64 -0.38 3.54; C 1.65 0.47 3.47; C 0.73 -0.64 3.27; H 0.69 -1.51 3.94; C -0.47 -0.07 2.67; H -1.45 -0.54 2.60; C -0.20 1.27 2.37; H -0.93 2.00 2.00; C 1.12 1.59 2.88; H 1.62 2.56 2.78; C 0.38 -0.40 -1.89; O 0.59 -0.60 -3.01; C 0.97 1.75 -0.26; O 1.50 2.75 -0.44; N -1.53 0.76 -0.51; O -2.55 1.22 -0.84; N 1.67 -1.23 0.79; H 2.66 -1.05 0.64; H 1.33 -1.02 2.11; Si 1.02 -2.76 0.41; N -0.68 -2.19 0.40; H -1.16 -2.29 1.29; H -1.27 -2.61 -0.31; N 1.26 -3.51 -1.11; H 1.03 -3.06 -1.98; H 2.02 -4.17 -1.22; N 1.42 -3.93 1.58; H 1.71 -3.66 2.51; H 1.17 -4.90 1.51"}], "lowest_complexes_found": [{"what": "the reactants' complex", "enthalpy_over_the_free_reactants_at_298_K_kJ_mol": {"ωB97M-V": -21.2, "PW6B95-D3(BJ)": -22.0, "PBE0-D3(BJ)": -23.9, "r²SCAN-D4": -22.1, "range": "2.7 kJ/mol, 12% of their mean size", "signs": "agree"}, "entropy_at_298_K_J_mol_K": -161.7, "parting": ["Mo–C 2.32 Å, order 0.40; summed over that group's 5 donor atoms, 1.82", "H–N 1.01 Å, order 0.92"], "forming": ["Mo–N 4.15 Å, order 0.00", "H–C 3.20 Å, order 0.00"], "charge_on_the_first_reactants_atoms_e": -0.01}]}], "rates": {"°C": [100, 200, 300, 400], "log10_rate_constant_cm3_per_molecule_and_s": {"ωB97M-V": [-31.2, -28.0, -25.9, -24.5], "PW6B95-D3(BJ)": [-30.6, -27.6, -25.6, -24.1], "PBE0-D3(BJ)": [-28.1, -25.5, -23.9, -22.7], "r²SCAN-D4": [-26.6, -24.4, -23.0, -21.9], "range": [4.6, 3.6, 2.9, 2.6]}, "ωB97M-V_log10_chance_per_collision": [-21.6, -18.5, -16.5, -15.0], "ωB97M-V_limited_at_300_°C_by": "a saddle", "ωB97M-V_tunnelling_factor_at_the_highest_saddle": [1.0, 1.0, 1.0, 1.0]}, "doubts": ["Some of these results are doubtful; see the notes after them."], "notes_on_the_results": {"doubts": ["In the product the new group has bent back and binds the metal again (Mo–N 2.28 Å, order 0.39), which lowers its enthalpy and entropy. A surface may not allow that, unless it's by a neighbouring group of the site itself.", "The highest saddle is also held by another of the model's groups (Mo–N 2.33 Å, order 0.39). Unless that is a neighbouring group of the site itself, a surface may not offer it, so the saddle may lie too low."]}, "run_times": ["search over shapes, conformers and spins, with the learned potential OrbMol-v2, 4 runs (13 to 20 atoms): 27 to 179 s each on 4 vCPUs (AMD EPYC).", "ωB97X-D3(BJ) relaxations and vibrations, and single points in four functionals, in PySCF, 2 runs (19 to 20 atoms): 6,131 to 6,483 s each on 16 vCPUs (AMD EPYC).", "ωB97X-D3(BJ) relaxations and vibrations, and single points in four functionals, in PySCF (13 atoms): 249 s on 8 vCPUs (AMD EPYC).", "ωB97X-D3(BJ) relaxations and vibrations, and single points in four functionals, in PySCF (14 atoms): 354 s on 4 vCPUs (AMD EPYC).", "search for a reaction's path, with the learned potential OrbMol-v2, 3 runs (33 atoms): 1,541 to 2,446 s each on 16 vCPUs (AMD EPYC, Intel Xeon).", "ωB97X-D3(BJ) saddle search and vibrations, and single points in four functionals, in PySCF (33 atoms): 11,547 s on 32 vCPUs (AMD EPYC).", "ωB97X-V saddle search and vibrations, and single points in four functionals, in PySCF (33 atoms): 12,735 s on 32 vCPUs (AMD EPYC).", "ωB97X-D3(BJ) relaxation of a complex, its vibrations, and single points in four functionals, in PySCF (33 atoms): 9,344 s on 32 vCPUs (AMD EPYC)."]}